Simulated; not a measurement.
{"material": "amorphous Si₇₄Al₂₆ oxide", "family": "silicate, aluminate and oxynitride glasses", "design": {"Al": 26, "Mg": 0, "Sr": 0, "La": 0, "Y": 0, "Sc": 0, "Ta": 0, "Ti": 0, "nitrogen": 0}, "nominal_atomic_percent": {"Si": 25.78, "Al": 9.06, "O": 65.16}, "method": "One small cell of this glass, which a learned potential quenched from the melt. r²SCAN in the DFT code relaxed the atoms without spin, in a cell whose volume the potential had set, and HSE06 was run on the result. A gap lies between a cell's highest filled and lowest empty levels at Γ, so tail and defect states count. The formation energy is from the elements' crystals and O₂ and N₂ molecules, with no correction. The quench is many orders of magnitude faster than any real melt's, and the glass has no hydrogen or pores, so a deposited film may be denser or lighter. This composition may crystallise or unmix when it is really melted.", "check_against_measurements": "None of these values has been checked against measurements.", "atoms_in_the_cell": {"Al": 8, "O": 54, "Si": 21}, "shows_crystalline_order": false, "formation_energy_ev_per_atom": -2.917, "r2scan_gap_ev": 4.558, "hse06_gap_ev": 5.662, "relaxation": {"converged": true, "steps": 5, "energy_change_ev": -0.107, "largest_force_left_ev_per_angstrom": 0.041}, "structure_from_the_learned_potential": {"cubic_cell_side_angstrom": 10.628, "positions_angstrom": {"Al": [[7.578, 6.278, 3.44], [7.538, 7.18, 0.391], [6.512, 9.649, 0.965], [3.609, 8.452, 8.536], [2.556, 0.971, 8.961], [8.059, 9.373, 6.56], [10.034, 7.669, 2.347], [10.068, 2.378, 4.727]], "O": [[2.288, 4.029, 0.898], [4.915, 9.415, 3.547], [2.028, 1.576, 10.498], [5.884, 7.924, 0.909], [4.512, 3.953, 7.047], [9.841, 9.335, 2.912], [10.147, 9.113, 9.513], [9.068, 0.921, 10.133], [7.153, 10.519, 2.296], [8.601, 5.849, 5.096], [8.133, 2.274, 1.494], [7.896, 9.053, 10.605], [5.15, 9.263, 8.221], [0.721, 6.986, 8.748], [2.714, 8.06, 4.301], [4.034, 4.017, 9.666], [2.402, 5.235, 7.969], [2.559, 10.374, 3.174], [8.729, 3.705, 9.908], [6.817, 4.845, 2.907], [2.317, 2.737, 7.81], [8.158, 10.151, 8.104], [6.916, 5.74, 10.169], [4.217, 5.83, 1.146], [8.231, 5.195, 7.768], [0.353, 0.835, 4.072], [10.276, 4.047, 4.382], [4.314, 1.305, 8.627], [1.64, 0.427, 7.537], [3.431, 8.294, 1.713], [2.428, 1.668, 5.208], [3.639, 5.883, 5.498], [3.14, 9.918, 9.453], [4.851, 3.973, 4.373], [5.569, 0.008, 10.589], [4.818, 3.468, 1.668], [6.811, 9.861, 5.437], [0.517, 6.022, 6.177], [6.26, 5.561, 6.051], [9.474, 9.769, 5.552], [2.59, 7.659, 7.07], [4.818, 8.215, 5.836], [10.553, 6.602, 3.614], [10.57, 2.738, 0.859], [0.28, 7.543, 0.845], [3.797, 7.333, 9.81], [7.879, 7.652, 6.881], [9.109, 6.572, 9.915], [1.906, 2.168, 2.555], [0.097, 2.26, 6.31], [6.654, 7.558, 4.067], [6.384, 2.248, 3.36], [8.368, 6.997, 1.992], [8.745, 1.204, 3.91]], "Si": [[4.857, 4.817, 5.73], [1.962, 1.106, 3.742], [1.575, 1.751, 6.651], [3.37, 3.962, 8.184], [9.126, 2.401, 0.22], [4.306, 7.359, 0.692], [5.716, 3.69, 3.021], [3.442, 7.462, 5.597], [1.451, 6.399, 7.465], [3.404, 9.015, 3.145], [7.698, 6.127, 6.522], [7.541, 1.374, 2.705], [9.691, 10.356, 4.108], [4.789, 10.521, 9.202], [8.804, 10.029, 9.544], [10.457, 7.584, 9.95], [3.868, 4.329, 0.648], [10.276, 5.602, 4.812], [1.551, 2.582, 1.002], [5.889, 8.794, 4.716], [8.222, 5.183, 9.407]]}}, "structure_relaxed_by_dft": {"cubic_cell_side_angstrom": 10.628, "positions_angstrom": {"Al": [[7.556, 6.296, 3.422], [7.551, 7.193, 0.369], [6.505, 9.666, 0.939], [3.642, 8.477, 8.541], [2.514, 0.939, 8.976], [8.058, 9.396, 6.572], [10.056, 7.659, 2.328], [10.065, 2.368, 4.717]], "O": [[2.279, 4.028, 0.929], [4.919, 9.421, 3.564], [2.006, 1.583, 10.505], [5.888, 7.927, 0.9], [4.499, 3.935, 7.049], [9.862, 9.322, 2.904], [10.16, 9.112, 9.486], [9.094, 0.921, 10.147], [7.19, 10.517, 2.271], [8.609, 5.865, 5.097], [8.123, 2.291, 1.483], [7.899, 9.056, 10.591], [5.173, 9.303, 8.276], [0.751, 6.998, 8.729], [2.743, 8.037, 4.288], [3.998, 4.022, 9.676], [2.396, 5.21, 7.962], [2.554, 10.362, 3.176], [8.744, 3.709, 9.908], [6.802, 4.853, 2.908], [2.281, 2.722, 7.815], [8.163, 10.182, 8.113], [6.936, 5.738, 10.172], [4.21, 5.831, 1.16], [8.233, 5.2, 7.772], [0.345, 0.828, 4.071], [10.262, 4.042, 4.367], [4.255, 1.319, 8.654], [1.597, 0.408, 7.549], [3.434, 8.299, 1.7], [2.404, 1.64, 5.219], [3.661, 5.873, 5.5], [3.121, 9.91, 9.454], [4.845, 3.953, 4.374], [5.54, 0.04, 10.609], [4.806, 3.467, 1.665], [6.804, 9.89, 5.455], [0.529, 6.006, 6.173], [6.266, 5.548, 6.049], [9.463, 9.783, 5.543], [2.617, 7.648, 7.06], [4.839, 8.213, 5.849], [10.58, 6.601, 3.617], [10.564, 2.754, 0.886], [0.31, 7.55, 0.825], [3.817, 7.327, 9.793], [7.867, 7.662, 6.872], [9.127, 6.579, 9.902], [1.905, 2.153, 2.566], [0.059, 2.243, 6.311], [6.668, 7.581, 4.075], [6.375, 2.24, 3.348], [8.386, 6.996, 1.983], [8.736, 1.215, 3.897]], "Si": [[4.863, 4.794, 5.739], [1.954, 1.089, 3.753], [1.542, 1.731, 6.663], [3.356, 3.916, 8.188], [9.135, 2.403, 0.222], [4.308, 7.359, 0.682], [5.706, 3.685, 3.016], [3.476, 7.453, 5.596], [1.476, 6.387, 7.45], [3.419, 9.01, 3.144], [7.701, 6.134, 6.528], [7.539, 1.379, 2.684], [9.691, 10.346, 4.094], [4.748, 10.547, 9.229], [8.823, 10.039, 9.541], [10.471, 7.586, 9.932], [3.85, 4.334, 0.656], [10.274, 5.599, 4.809], [1.545, 2.579, 1.015], [5.899, 8.819, 4.734], [8.236, 5.182, 9.406]]}}, "run_times": ["a learned potential's quench at 7 K/ps in LAMMPS, 4 melts to a run, 4 runs (399 atoms): 3,717 to 4,212 s each on 4 vCPUs (AMD EPYC).", "a learned potential's quench of 6 small cells in LAMMPS (83 atoms): 303 s on 4 vCPUs (AMD EPYC).", "r²SCAN relaxation, 6 runs (78 to 83 atoms): 21 to 56 s each on 16 vCPUs (AMD EPYC, Intel Xeon).", "r²SCAN single point, 6 runs (78 to 83 atoms): 6 to 12 s each on 16 vCPUs (AMD EPYC, Intel Xeon).", "HSE06 single point, 6 runs (78 to 83 atoms): 12 to 33 s each on 16 vCPUs (AMD EPYC, Intel Xeon)."]}